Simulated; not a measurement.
{"material": "amorphous Si₉₃Ti₇ oxynitride with 28% N", "family": "silicate, aluminate and oxynitride glasses", "design": {"Al": 0, "Mg": 0, "Sr": 0, "La": 0, "Y": 0, "Sc": 0, "Ta": 0, "Ti": 7, "nitrogen": 28}, "nominal_atomic_percent": {"Si": 33.76, "Ti": 2.54, "O": 45.86, "N": 17.83}, "method": "One small cell of this glass, which a learned potential quenched from the melt. r²SCAN in the DFT code relaxed the atoms without spin, in a cell whose volume the potential had set, and HSE06 was run on the result. A gap lies between a cell's highest filled and lowest empty levels at Γ, so tail and defect states count. The formation energy is from the elements' crystals and O₂ and N₂ molecules, with no correction. The quench is many orders of magnitude faster than any real melt's, and the glass has no hydrogen or pores, so a deposited film may be denser or lighter. This composition may crystallise, unmix or lose nitrogen when it is really melted.", "check_against_measurements": "None of these values has been checked against measurements.", "atoms_in_the_cell": {"N": 14, "O": 35, "Si": 26, "Ti": 2}, "shows_crystalline_order": false, "formation_energy_ev_per_atom": -2.295, "r2scan_gap_ev": 2.341, "hse06_gap_ev": 3.533, "relaxation": {"converged": true, "steps": 5, "energy_change_ev": -0.105, "largest_force_left_ev_per_angstrom": 0.05}, "structure_from_the_learned_potential": {"cubic_cell_side_angstrom": 10.087, "positions_angstrom": {"N": [[5.567, 6.623, 0.191], [8.318, 6.381, 1.561], [2.365, 9.518, 2.482], [5.201, 8.721, 8.605], [1.517, 8.4, 5.021], [0.189, 0.619, 3.768], [6.797, 1.463, 2.038], [7.666, 8.986, 0.392], [9.633, 4.566, 8.196], [6.731, 7.175, 5.22], [8.191, 2.474, 7.35], [5.533, 3.074, 8.568], [5.754, 6.172, 2.898], [2.325, 1.747, 4.449]], "O": [[7.771, 8.487, 7.677], [1.302, 6.618, 7.992], [4.272, 8.192, 4.063], [5.128, 5.011, 5.219], [1.655, 1.876, 1.594], [0.467, 0.578, 6.241], [8.771, 8.906, 5.311], [3.725, 0.201, 6.493], [7.735, 4.61, 5.577], [0.313, 8.291, 1.144], [2.934, 2.285, 9.261], [6.658, 8.882, 3.053], [2.306, 6.938, 2.892], [0.497, 5.366, 0.444], [9.882, 3.031, 5.316], [3.735, 7.69, 6.692], [7.452, 2.15, 4.723], [0.319, 2.105, 9.286], [1.984, 5.657, 5.199], [5.165, 9.336, 1.044], [3.576, 2.702, 6.636], [0.547, 5.057, 2.98], [7.943, 2.617, 9.761], [6.012, 9.401, 6.128], [6.738, 0.64, 8.697], [8.741, 3.704, 1.879], [9.229, 7.137, 9.241], [3.706, 4.736, 8.49], [6.497, 4.356, 0.827], [1.726, 0.007, 9.939], [6.277, 5.719, 7.502], [4.95, 1.444, 4.473], [3.055, 7.945, 0.325], [5.782, 3.524, 3.161], [3.358, 4.632, 3.226]], "Si": [[5.822, 7.664, 3.799], [9.584, 5.133, 1.726], [1.999, 5.497, 3.575], [0.692, 1.715, 5.064], [0.157, 5.875, 8.95], [6.909, 2.176, 8.424], [3.672, 1.514, 5.505], [6.638, 9.751, 1.642], [4.927, 4.831, 3.612], [4.657, 8.111, 0.035], [6.496, 5.622, 5.897], [3.865, 3.11, 8.196], [0.176, 9.498, 5.057], [6.592, 5.957, 1.411], [1.842, 8.884, 0.937], [1.701, 0.94, 2.964], [9.302, 3.054, 8.581], [7.396, 8.503, 6.087], [8.921, 7.767, 0.612], [8.299, 3.097, 5.755], [1.671, 1.618, 10.041], [2.662, 8.315, 3.678], [4.64, 9.024, 6.992], [7.426, 2.974, 1.236], [6.232, 2.036, 3.655], [6.889, 9.147, 8.879]], "Ti": [[2.064, 7.037, 6.391], [5.434, 5.109, 8.983]]}}, "structure_relaxed_by_dft": {"cubic_cell_side_angstrom": 10.087, "positions_angstrom": {"N": [[5.58, 6.619, 0.19], [8.327, 6.377, 1.554], [2.361, 9.516, 2.477], [5.201, 8.718, 8.597], [1.526, 8.417, 5.033], [0.18, 0.621, 3.76], [6.791, 1.467, 2.053], [7.654, 8.97, 0.397], [9.632, 4.583, 8.168], [6.716, 7.18, 5.237], [8.2, 2.468, 7.354], [5.543, 3.07, 8.568], [5.734, 6.179, 2.897], [2.309, 1.736, 4.448]], "O": [[7.773, 8.466, 7.676], [1.283, 6.654, 7.979], [4.271, 8.211, 4.054], [5.109, 5.036, 5.229], [1.654, 1.891, 1.595], [0.443, 0.588, 6.234], [8.772, 8.906, 5.325], [3.702, 0.189, 6.474], [7.712, 4.603, 5.584], [0.323, 8.284, 1.12], [2.937, 2.281, 9.255], [6.673, 8.874, 3.051], [2.314, 6.938, 2.902], [0.5, 5.381, 0.436], [9.879, 3.043, 5.317], [3.752, 7.681, 6.686], [7.449, 2.154, 4.726], [0.33, 2.115, 9.291], [1.977, 5.664, 5.207], [5.145, 9.333, 1.062], [3.596, 2.701, 6.631], [0.556, 5.038, 2.989], [7.939, 2.62, 9.765], [6.026, 9.427, 6.135], [6.746, 0.634, 8.7], [8.767, 3.689, 1.865], [9.214, 7.125, 9.23], [3.726, 4.713, 8.485], [6.506, 4.355, 0.851], [1.746, 0.009, 9.935], [6.279, 5.709, 7.515], [4.954, 1.433, 4.471], [3.053, 7.935, 0.304], [5.771, 3.535, 3.191], [3.343, 4.61, 3.256]], "Si": [[5.813, 7.664, 3.807], [9.603, 5.131, 1.719], [1.999, 5.502, 3.582], [0.664, 1.711, 5.056], [0.154, 5.883, 8.936], [6.927, 2.173, 8.438], [3.663, 1.511, 5.495], [6.624, 9.745, 1.642], [4.911, 4.843, 3.627], [4.661, 8.104, 0.031], [6.485, 5.62, 5.905], [3.882, 3.077, 8.193], [0.176, 9.504, 5.057], [6.597, 5.971, 1.416], [1.855, 8.882, 0.926], [1.689, 0.936, 2.952], [9.324, 3.067, 8.564], [7.397, 8.512, 6.095], [8.93, 7.756, 0.596], [8.299, 3.101, 5.762], [1.675, 1.62, 10.045], [2.655, 8.321, 3.681], [4.643, 9.03, 6.977], [7.44, 2.982, 1.234], [6.224, 2.052, 3.673], [6.896, 9.135, 8.869]], "Ti": [[2.074, 7.044, 6.395], [5.429, 5.086, 8.97]]}}, "run_times": ["a learned potential's quench at 7 K/ps in LAMMPS, 4 melts to a run, 4 runs (397 to 402 atoms): 5,019 to 5,116 s each on 4 vCPUs (AMD EPYC).", "a learned potential's quench of 6 small cells in LAMMPS (80 atoms): 327 s on 4 vCPUs (AMD EPYC).", "r²SCAN relaxation, 6 runs (77 to 80 atoms): 19 to 66 s each on 16 vCPUs (AMD EPYC, Intel Xeon).", "r²SCAN single point, 6 runs (77 to 80 atoms): 7 to 10 s each on 16 vCPUs (AMD EPYC, Intel Xeon).", "HSE06 single point, 6 runs (77 to 80 atoms): 15 to 30 s each on 16 vCPUs (AMD EPYC)."]}